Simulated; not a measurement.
{"formula": "LuAg(SO4)2", "space_group": "P2_1/m", "property": "Bader charges", "method": {"name": "r²SCAN, with Bader's analysis of the density", "program": "our DFT code", "known_error": "In our tests on over 100 crystals, our DFT code's and VASP's mean charges of an element differed by 0.01 e in the median, and by about 0.3 e at most, in perchlorates, where our DFT code's match a calculation with all the electrons."}, "notes": ["A Bader charge is not an oxidation state: in a salt it's usually smaller, and in an alloy it also counts how the atoms share the space.", "Our own script averages the atoms' charges, and gives any maximum of the density on a bond between two like atoms of a non-metal or metalloid to those atoms.", "The remaining notes are on the crystal's structure and ground state.", "r²SCAN puts Cu's and Ag's filled d levels too high, so such a compound's gap is typically 0.8 to 1.5 eV too narrow, and can close."], "values": {"mean_charges_e": {"Ag": 0.79, "Lu": 2.34, "S": 4.1, "O": -1.42}, "mean_basin_volumes_Å3": {"Ag": 20.9, "Lu": 11.7, "S": 3.4, "O": 14.8}}, "structure": {"cell": {"a": 4.694, "b": 6.719, "c": 10.051, "beta": 96.07}, "sites": [["Ag", "2e", 0.1215, 0.25, 0.376], ["Lu", "2e", 0.1426, 0.25, 0.8341], ["S", "2e", 0.6334, 0.25, 0.0719], ["S", "2e", 0.6635, 0.25, 0.6167], ["O", "2e", 0.3167, 0.25, 0.0544], ["O", "2e", 0.3634, 0.25, 0.6491], ["O", "2e", 0.6664, 0.25, 0.472], ["O", "2e", 0.7246, 0.25, 0.9336], ["O", "4f", 0.1793, 0.5769, 0.3169], ["O", "4f", 0.2572, 0.5725, 0.8543]], "relaxed_in": "r²SCAN", "starting_structure": "a guess, made by putting other elements into another crystal's structure, and relaxing or resizing it with learned potentials"}, "ground_state": {"method": "r²SCAN", "program": "our DFT code", "energy_above_hull_meV_per_atom": 0, "magnetic_order": "none"}, "run_times": {"this_property": ["Our DFT code, r²SCAN single point with Bader charges (24 atoms, 126 k-points): 19 s on 16 vCPUs (Intel Xeon)."]}}